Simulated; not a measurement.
{"formula": "GaTiV3Se8", "space_group": "R3m", "property": "Bader charges", "method": {"name": "r²SCAN, with Bader's analysis of the density", "program": "our DFT code", "known_error": "In our tests on over 100 crystals, our DFT code's and VASP's mean charges of an element differed by 0.01 e in the median, and by about 0.3 e at most, in perchlorates, where our DFT code's match a calculation with all the electrons."}, "notes": ["Sites are numbered by element in the order of the structure's list, and are given only where an element's atoms differ by 0.05 e or more.", "A Bader charge is not an oxidation state: in a salt it's usually smaller, and in an alloy it also counts how the atoms share the space.", "Our own script averages the atoms' charges, and gives any maximum of the density on a bond between two like atoms of a non-metal or metalloid to those atoms.", "The remaining notes are on the crystal's structure and ground state.", "r²SCAN can choose the wrong magnetic order, or give one to a crystal that really has none."], "caution": "The crystal's structure or ground state is in some doubt; see the notes after the results.", "structure": {"cell": {"a": 7.308, "c": 18.057}, "sites": [["Ga", "3a", 0, 0, 0], ["Ti", "3a", 0, 0, 0.3906], ["V", "9b", 0.189, 0.811, 0.2038], ["Se", "3a", 0, 0, 0.1359], ["Se", "3a", 0, 0, 0.6275], ["Se", "9b", 0.1695, 0.8305, 0.4557], ["Se", "9b", 0.1789, 0.8211, 0.9524]], "relaxed_in": "r²SCAN", "starting_structure": "a guess, made by putting other elements into another crystal's structure, and relaxing or resizing it with learned potentials"}, "values": {"mean_charges_e": {"Ga": 1.08, "Ti": 1.67, "V": 1.38, "Se": -0.86}, "charges_of_unlike_sites_e": {"Se1": -0.84, "Se2": -0.82, "Se3": -0.86, "Se4": -0.88}, "mean_basin_volumes_Å3": {"Ga": 15.0, "Ti": 9.8, "V": 10.5, "Se": 27.8}}, "ground_state": {"method": "r²SCAN", "program": "our DFT code", "energy_above_hull_meV_per_atom": 0, "magnetic_order": "ferromagnetic", "kind_of_order_is_decided_in_this_method": false}, "notes_on_the_results": {"notes": ["The remaining notes are on the crystal's structure and ground state.", "The magnetic order is undecided, since the lowest states are too close to rank with confidence.", "The gap depends on the order: in r²SCAN and on the same k-points, another state, with opposed spins and no net moment, has a gap of 0.67 eV.", "The Ti ions lie on a symmetry axis and, by a rough count from the net moment, may have their d level partly filled, and no run started from a Jahn–Teller distortion that alternates from ion to ion. So r²SCAN could have missed a gap that needs such a distortion, or an order of the orbitals or charges.", "Calculated moments can open a gap as narrow as this crystal's in one that is really a metal, as r²SCAN's do in TaSe₂, though a real gap may also be wider."]}, "run_times": {"this_property": ["Our DFT code, r²SCAN single point with Bader charges (13 atoms, 400 k-points, spin-polarised): 55 s on 16 vCPUs (AMD EPYC)."]}}